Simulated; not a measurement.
{"formula": "La2Pd6Sb3", "space_group": "P-62m", "property": "Bader charges", "method": {"name": "r²SCAN, with Bader's analysis of the density", "program": "our DFT code", "known_error": "In our tests on over 100 crystals, our DFT code's and VASP's mean charges of an element differed by 0.01 e in the median, and by about 0.3 e at most, in perchlorates, where our DFT code's match a calculation with all the electrons."}, "notes": ["A Bader charge is not an oxidation state: in a salt it's usually smaller, and in an alloy it also counts how the atoms share the space.", "Our own script averages the atoms' charges, and gives any maximum of the density on a bond between two like atoms of a non-metal or metalloid to those atoms.", "Electrons between the atoms, as in an electride, count as an atom's unless the density has a maximum there.", "The values leave out spin–orbit coupling."], "values": {"mean_charges_e": {"La": 1.62, "Pd": -0.5, "Sb": -0.08}, "mean_basin_volumes_Å3": {"La": 22.4, "Pd": 20.9, "Sb": 23.1}}, "structure": {"cell": {"a": 7.793, "c": 4.557}, "sites": [["La", "2c", "1/3", "2/3", 0], ["Pd", "3f", 0.2018, 0, 0], ["Pd", "3g", 0.7019, 0, 0.5], ["Sb", "3g", 0.3671, 0, 0.5]], "relaxed_in": "r²SCAN", "starting_structure": "a guess, made by putting other elements into a known structure and scaling its cell"}, "ground_state": {"method": "r²SCAN", "program": "our DFT code", "energy_above_hull_meV_per_atom": 76, "magnetic_order": "none"}, "run_times": {"this_property": ["Our DFT code, r²SCAN single point with Bader charges (11 atoms, 539 k-points): 70 s on 4 vCPUs (Intel Xeon)."]}}